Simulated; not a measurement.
{"formula": "NaSmCl4", "space_group": "P-1", "property": "effective masses", "method": {"name": "r²SCAN+rVV10 without spin–orbit coupling or phonons, as the bare bands' conductivity masses, averaged over each edge's carriers at 300 K", "program": "Our DFT code and BoltzTraP2 26.3.1"}, "notes": ["A carrier's mass is the harmonic mean over directions.", "The distance to the next band is the least at one k-point, among the states within 0.1 eV of the edge.", "Real 4f levels, which are left out, can lie within the gap, and then take the place of a band edge.", "Coordinates of k are in the reciprocal axes of the conventional cell.", "The remaining notes are on the crystal's structure and ground state.", "Sm is calculated as trivalent, with its 4f electrons held in the core, so their moment and levels are left out. Its PAW file is pslibrary's, regenerated with an added f projector that was set by agreement with VASP.", "Sm's empty 4f level may really lie below the conduction band, and narrow the gap.", "The gap in r²SCAN+rVV10 is usually too narrow, unless a real 4f level lies inside it."], "caution": "Some of these results are doubtful; see the notes after them.", "structure": {"cell": {"a": 6.55, "b": 6.718, "c": 6.965, "alpha": 89.89, "beta": 88.66, "gamma": 80.46}, "sites": [["Na", "2i", 0.2237, 0.1902, 0.0432], ["Sm", "2i", 0.2115, 0.7027, 0.4427], ["Cl", "2i", 0.06, 0.4963, 0.7521], ["Cl", "2i", 0.0841, 0.9949, 0.7202], ["Cl", "2i", 0.4001, 0.7847, 0.1213], ["Cl", "2i", 0.4189, 0.3022, 0.3838]], "relaxed_in": "r²SCAN+rVV10", "starting_structure": "a guess, made by putting other elements into another crystal's structure, and relaxing or resizing it with learned potentials"}, "values": {"electron_mass_mₑ": 1.8, "electron_masses_by_direction_mₑ": {"at 19° from a": 1.1, "at 18° from the normal to the ac plane": 1.5, "at 6° from c": 12}, "electron_density_of_states_mass_mₑ": 2.8, "effective_density_of_conduction_states_at_300_K_per_cm3": 1.2e+20, "conduction_bottom_at": "zone-boundary point k = (0.5, 0, 0)", "distance_to_the_next_conduction_band_eV": 0.48, "hole_mass_mₑ": 4.7, "hole_masses_by_direction_mₑ": {"at 14° from [1−11]": 2.2, "at 18° from [10−1]": 6.2, "at 21° from b": 26}, "hole_density_of_states_mass_mₑ": 6.4, "effective_density_of_valence_states_at_300_K_per_cm3": 4.1e+20, "valence_top_at": "Γ", "distance_to_the_next_valence_band_eV": 0.0}, "ground_state": {"method": "r²SCAN+rVV10", "program": "our DFT code", "energy_above_hull_meV_per_atom": 24, "magnetic_order_without_4f_moments": "none"}, "notes_on_the_results": {"notes": ["The remaining notes are on the crystal's structure and ground state.", "Learned potentials relaxed some other structures of this formula and put them higher, and DFT didn't calculate them, so one may still be lower."], "on_the_method": {"known_error": "We have no test on bands as narrow as its holes', whose masses depend strongly on the functional, and whose real carriers often hop as small polarons."}}, "run_times": {"this_property": ["Our DFT code, r²SCAN+rVV10 single point with band energies, 5 runs (12 atoms, 36 k-points): from 12 s (bands at 91 k-points) to 28 s (bands at 320 k-points) on 16 vCPUs (Intel Xeon), summing to 99 s.", "Our DFT code, r²SCAN+rVV10 single point with band energies (12 atoms, 36 k-points, bands at 1 k-point): 10 s on 4 vCPUs (Intel Xeon).", "BoltzTraP2, band interpolation and Boltzmann transport (12 atoms, 8 bands, 628 irreducible k-points): 8 s on 4 vCPUs (AMD EPYC).", "Together these used 28 vCPU-minutes."]}}